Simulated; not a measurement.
{"title": "N dissolved in Ni₂Al₃, between its sites and at its vacancies", "series": ["Light impurities in Ni₂Al₃, at Al vacancies", "Light impurities in Ni₂Al₃, at Ni vacancies", "Light impurities in Ni₂Al₃, between the sites", "N in intermetallic compounds, at vacancies", "N in intermetallic compounds, between the sites"], "method": "Plane-wave PAW DFT in VASP 6.6.1, in a neutral periodic cell of the ideal crystal, of fixed size, with no spin–orbit coupling. The supercells have no spin, though PBEsol tested the guest's main structures for a moment. The learned potentials PET-MAD-S 1.6 and PET-OMat-S 1.0 proposed structures and shaped the optimiser's steps, and give none of the values. r²SCAN relaxed them with quicker settings: a coarse 2×2×2 k-mesh, a smearing of 0.2 eV, a cutoff of 400 eV, and softer PAW datasets, some with fewer semicore shells. Those also gave the guest's force constants, by central differences with the host held still. Its final energies are single points at 500 eV, with the recommended or harder datasets, on a 5×5×5 mesh in the coarse mesh's density (Harris's energy), extrapolated from a smearing of 0.1 eV to none. For those each structure was given any symmetry that it had within 0.1 Å, and stretched to those datasets' lattice, which was relaxed at 800 eV. r²SCAN+rVV10, PBEsol and RPBE gave single points at those structures on the coarse mesh, stretched to each one's own lattice (for r²SCAN+rVV10 only to first order, by the pressure), and take r²SCAN's correction for the mesh and its force constants. Each relaxed its own gases and elements.", "search": "Each potential relaxed the guest from starts all over the crystal and within 2.8 Å of each vacancy, and shook the lowest forms. Forms with a neighbour of another element in the vacancy, and the guest at that neighbour's site, were also sought. r²SCAN screened the unlike low ones by single points, and relaxed the likeliest. A lower form can be missed, and the guest meets no other defect or guest. Twenty random cases were searched again, harder and from another seed but with the same potentials. They gave no lower interstitial, and one trap that was 0.04 eV lower. ", "definitions": "A solution energy is that of putting one guest atom in the crystal, in the lowest form found, and is positive where that costs energy. It's static unless it has the zero-point energies, of the guest and the gas alone. At a vacancy the guest may take the empty site or lie beside it, and the removed atom joins its own pure element (face-centred cubic Al; face-centred cubic Ni), so those energies are lower in a crystal that is poor in that element, and the sites are not for one equilibrium. A binding energy is that gained when an interstitial guest meets a vacancy that is already there. A solubility is the guests per host atom in equilibrium with 1 bar of each named gas, for an ideal gas and guests that don't meet. Above about −2 it only says how far the guest's activity must fall for the solution to be dilute, and any compound that the guest forms with the host would cap it. Values at a temperature count the guest's own harmonic vibrations and its equivalent places, but not the host's vibrations, expansion, melting or changes of phase, which can be worth a decade or two. A relaxation volume is the defect's swelling of the crystal at a fixed shape: the rise in the cell's pressure times its volume, over the bulk modulus for an even scaling of the perfect crystal. A free crystal's can differ much where the crystal is anisotropic or its atoms shift under pressure, and a small one even in sign. The strain energy is roughly what the even swelling would release, and hasn't been taken off.", "known_errors": "We found no sound measurement for this sort of guest and host, so these values are unchecked. In tests, a still finer mesh moved solution and binding energies by up to 0.07 eV (6%) in eight cases, harder datasets at 600 eV by up to 0.04 eV (1%) in six, and a self-consistent density moved five solution energies by up to 0.03 eV (1%). Seventeen metals' vacancies were within 3% of a second program's. The fine mesh's own correction can be 0.6 eV (20 to 60%), so the other methods, which borrow it, aren't wholly independent. The cell's size wasn't tested. Relaxation volumes come from the coarse mesh, and were up to 12% off for five interstitials, and probably about 20% for copper's vacancy, though one doubtful test gave 50%.", "doubts": ["Some of these results are doubtful; see the notes after them."], "host": {"name": "Ni₂Al₃", "structure": "Ni₂Al₃ type", "space_group": "P-3m1 (164)", "r²SCAN lattice constants, Å": [4.002, 4.001, 4.866], "r²SCAN bulk modulus, under a uniform stretch with no relaxation, GPa": 145, "supercell": "90 sites, about 12 Å or more from their images", "formation energy, eV per atom": {"r²SCAN": -0.65, "r²SCAN+rVV10": -0.64, "PBEsol": -0.62, "RPBE": -0.6}, "r²SCAN mean Bader charges, e": {"Ni": -2.64, "Al": 1.76}}, "forms": {"as an interstitial": {"solution energy, eV": {"from N₂ gas": {"static": {"r²SCAN": 0.66, "r²SCAN+rVV10": 0.53, "PBEsol": 0.57, "RPBE": 1.04}, "with zero-point energies": {"r²SCAN": 0.67, "r²SCAN+rVV10": 0.54, "PBEsol": 0.58, "RPBE": 1.05}}, "from NH₃, leaving H₂": {"static": {"r²SCAN": 1.65, "r²SCAN+rVV10": 1.52, "PBEsol": 1.79, "RPBE": 1.85}, "with zero-point energies": {"r²SCAN": 1.22, "r²SCAN+rVV10": 1.09, "PBEsol": 1.37, "RPBE": 1.44}}}, "agreement": "r²SCAN, r²SCAN+rVV10, PBEsol and RPBE put the static solution energy from N₂ gas from 0.53 to 1.04 eV, a spread of 77% of r²SCAN's value.", "log₁₀ of the solubility in this form": {"under N₂": {"100 °C": {"r²SCAN": -12.9, "r²SCAN+rVV10": -11.1, "PBEsol": -11.5, "RPBE": -17.8}, "400 °C": {"r²SCAN": -8.8, "r²SCAN+rVV10": -7.8, "PBEsol": -8.0, "RPBE": -11.5}, "800 °C": {"r²SCAN": -6.8, "r²SCAN+rVV10": -6.2, "PBEsol": -6.4, "RPBE": -8.6}}, "under NH₃ and H₂": {"100 °C": {"r²SCAN": -16.1, "r²SCAN+rVV10": -14.4, "PBEsol": -18.1, "RPBE": -18.9}, "400 °C": {"r²SCAN": -8.1, "r²SCAN+rVV10": -7.1, "PBEsol": -9.1, "RPBE": -9.6}, "800 °C": {"r²SCAN": -4.1, "r²SCAN+rVV10": -3.5, "PBEsol": -4.8, "RPBE": -5.1}}}, "r²SCAN's lowest form": {"form": "The guest lies 1.19 Å from the nearest site, which is one of Ni. Site with no atom of its own within 0.7 Å: Ni (1.2 Å from the guest). An atom of Ni (4.2 Å from the guest) lies off the sites, or shares one.", "guest's nearest atoms' distances, Å": {"Al": [1.84, 1.94, 1.96, 1.96]}, "guest's Bader charge, e": -2.38, "guest's Bader volume, Å³": 17.0, "quanta of the guest's vibrations, meV": [34, 65, 81], "relaxation volume, Å³": 2.4, "strain energy of the fixed cell, eV": 0.0, "atoms around the guest (x y z from it, Å)": "Al 0.00 -0.77 -1.68; Al 0.00 1.35 1.39; Al 1.92 0.38 -0.14; Al -1.92 0.38 -0.14; Ni -2.04 0.41 2.37; Ni 2.04 0.41 2.37; Al 0.00 -3.25 -0.11; Al -1.99 -1.95 1.72; Al 1.99 -1.95 1.72; Ni 2.02 0.37 -2.61; Ni -2.02 0.37 -2.61; Al 0.00 -0.87 3.25; Ni 2.01 2.65 0.88; Ni -2.01 2.65 0.88"}, "other low forms": [{"static energy over that form, eV": {"r²SCAN": 0.03, "r²SCAN+rVV10": 0.03, "PBEsol": 0.01, "RPBE": 0.0}, "in r²SCAN": {"form": "The guest lies 1.32 Å from the nearest site, which is one of Ni. Site with no atom of its own within 0.7 Å: Ni (1.3 Å from the guest). An atom of Ni (3.2 Å from the guest) lies off the sites, or shares one.", "guest's nearest atoms' distances, Å": {"Al": [1.85, 1.9, 1.93, 1.94]}, "guest's Bader charge, e": -2.35, "guest's Bader volume, Å³": 16.2, "quanta of the guest's vibrations, meV": [32, 73, 82], "relaxation volume, Å³": 3.0, "strain energy of the fixed cell, eV": 0.0, "atoms around the guest (x y z from it, Å)": "Al 0.08 -0.91 -1.61; Al -1.88 0.27 -0.09; Al 0.06 1.20 1.51; Al 1.93 0.21 -0.07; Ni -1.99 0.23 2.40; Ni 2.18 -2.18 -0.90; Ni 2.15 0.24 2.39; Ni -1.94 0.21 -2.58; Ni -1.93 2.52 0.93; Al -1.89 -2.09 1.76; Ni 2.13 0.15 -2.55; Al 2.03 -2.07 1.69; Al 0.10 -3.36 -0.06; Ni 2.09 2.49 0.92; Al 0.09 -0.93 3.29"}}, {"static energy over that form, eV": {"r²SCAN": 0.07, "r²SCAN+rVV10": 0.09, "PBEsol": 0.04, "RPBE": 0.07}, "in r²SCAN": {"form": "The guest lies 1.58 Å from the nearest site, which is one of Ni.", "guest's nearest atoms' distances, Å": {"Al": [1.86, 1.97, 1.97, 1.98], "Ni": [1.87]}, "guest's Bader charge, e": -2.24, "guest's Bader volume, Å³": 14.0, "quanta of the guest's vibrations, meV": [62, 63, 76], "relaxation volume, Å³": 7.1, "strain energy of the fixed cell, eV": 0.02, "atoms around the guest (x y z from it, Å)": "Al -0.99 0.57 -1.47; Ni -1.19 0.68 1.27; Al 1.06 1.66 0.05; Al -0.90 -1.75 0.05; Al 0.97 -0.56 1.64; Ni 1.04 1.76 -2.41; Ni -1.00 -1.78 -2.41; Ni -1.00 -1.75 2.52; Ni 1.02 1.74 2.52; Ni 3.04 0.59 1.09; Ni 1.01 -2.93 1.09; Al 1.02 -0.59 -3.12; Al 3.05 0.57 -1.37; Al 1.03 -2.93 -1.37; Al 3.03 -1.75 0.08"}}]}, "at the Al vacancy": {"site": "Al has 2 kinds of site, and its lowest vacancy found is on the Wyckoff site 1a alone, and on the site 2d with the guest, so the binding energy includes that move.", "lone vacancy's formation energy, eV": {"r²SCAN": 3.21, "r²SCAN+rVV10": 3.28, "PBEsol": 3.15, "RPBE": 2.75}, "solution energy, with the making of the vacancy, eV": {"from N₂ gas": {"static": {"r²SCAN": 2.98, "r²SCAN+rVV10": 2.89, "PBEsol": 2.69, "RPBE": 2.98}, "with zero-point energies": {"r²SCAN": 3.0, "r²SCAN+rVV10": 2.91, "PBEsol": 2.7, "RPBE": 3.0}}, "from NH₃, leaving H₂": {"static": {"r²SCAN": 3.97, "r²SCAN+rVV10": 3.89, "PBEsol": 3.91, "RPBE": 3.8}, "with zero-point energies": {"r²SCAN": 3.55, "r²SCAN+rVV10": 3.46, "PBEsol": 3.5, "RPBE": 3.39}}}, "binding energy, eV": {"static": {"r²SCAN": 0.89, "r²SCAN+rVV10": 0.92, "PBEsol": 1.03, "RPBE": 0.8}, "with zero-point energies": {"r²SCAN": 0.89, "r²SCAN+rVV10": 0.91, "PBEsol": 1.02, "RPBE": 0.8}}, "agreement": "r²SCAN, r²SCAN+rVV10, PBEsol and RPBE put the static binding energy from 0.80 to 1.03 eV, a spread of 26% of r²SCAN's value.", "log₁₀ of the vacancies per host atom that would trap half of the guests": {"100 °C": {"r²SCAN": -11.9, "r²SCAN+rVV10": -12.3, "PBEsol": -13.6, "RPBE": -10.5}, "400 °C": {"r²SCAN": -6.4, "r²SCAN+rVV10": -6.6, "PBEsol": -7.4, "RPBE": -5.7}, "800 °C": {"r²SCAN": -3.9, "r²SCAN+rVV10": -4.0, "PBEsol": -4.5, "RPBE": -3.4}}, "in r²SCAN": {"form": "The guest lies 0.96 Å from the nearest site, which is one of Ni. Site with no atom of its own within 0.7 Å: Ni (1.0 Å from the guest). An atom of Ni (3.4 Å from the guest) stands on a site of Al.", "guest's nearest atoms' distances, Å": {"Al": [1.81, 2.0, 2.0, 2.0]}, "guest's Bader charge, e": -2.42, "guest's Bader volume, Å³": 17.3, "quanta of the guest's vibrations, meV": [53, 53, 78], "relaxation volume, Å³": -4.9, "strain energy of the fixed cell, eV": 0.01, "atoms around the guest (x y z from it, Å)": "Al 0.00 0.00 -1.81; Al 0.00 -2.00 0.00; Al 1.74 1.00 0.00; Al -1.74 1.00 0.00; Al 0.00 2.20 2.02; Al -1.90 -1.10 2.02; Al 1.90 -1.10 2.02; Ni 0.00 0.00 3.37; Ni -2.11 1.22 2.41; Ni 2.11 1.22 2.41; Ni 0.00 -2.43 2.41; Ni 0.00 -2.31 -2.54; Ni 2.00 1.16 -2.54; Ni -2.00 1.16 -2.54"}}, "at the Ni vacancy": {"lone vacancy's formation energy, eV": {"r²SCAN": 2.14, "r²SCAN+rVV10": 2.15, "PBEsol": 2.06, "RPBE": 1.93}, "solution energy, with the making of the vacancy, eV": {"from N₂ gas": {"static": {"r²SCAN": 1.56, "r²SCAN+rVV10": 1.45, "PBEsol": 1.49, "RPBE": 1.88}, "with zero-point energies": {"r²SCAN": 1.57, "r²SCAN+rVV10": 1.46, "PBEsol": 1.5, "RPBE": 1.89}}, "from NH₃, leaving H₂": {"static": {"r²SCAN": 2.55, "r²SCAN+rVV10": 2.44, "PBEsol": 2.72, "RPBE": 2.7}, "with zero-point energies": {"r²SCAN": 2.12, "r²SCAN+rVV10": 2.01, "PBEsol": 2.3, "RPBE": 2.28}}}, "binding energy, eV": {"static": {"r²SCAN": 1.25, "r²SCAN+rVV10": 1.23, "PBEsol": 1.14, "RPBE": 1.09}, "with zero-point energies": {"r²SCAN": 1.25, "r²SCAN+rVV10": 1.23, "PBEsol": 1.14, "RPBE": 1.09}}, "agreement": "r²SCAN, r²SCAN+rVV10, PBEsol and RPBE put the static binding energy from 1.09 to 1.25 eV, a spread of 13% of r²SCAN's value.", "log₁₀ of the vacancies per host atom that would trap half of the guests": {"100 °C": {"r²SCAN": -16.4, "r²SCAN+rVV10": -16.3, "PBEsol": -14.8, "RPBE": -14.2}, "400 °C": {"r²SCAN": -8.8, "r²SCAN+rVV10": -8.8, "PBEsol": -7.9, "RPBE": -7.6}, "800 °C": {"r²SCAN": -5.3, "r²SCAN+rVV10": -5.3, "PBEsol": -4.7, "RPBE": -4.5}}, "in r²SCAN": {"form": "The guest lies 0.95 Å from the nearest site, which is one of Ni. Site with no atom of its own within 0.7 Å: Ni (1.0 Å from the guest).", "guest's nearest atoms' distances, Å": {"Al": [1.81, 2.01, 2.01, 2.01]}, "guest's Bader charge, e": -2.41, "guest's Bader volume, Å³": 17.2, "quanta of the guest's vibrations, meV": [51, 51, 79], "relaxation volume, Å³": -0.9, "strain energy of the fixed cell, eV": 0.0, "atoms around the guest (x y z from it, Å)": "Al 0.00 0.00 1.81; Al 1.74 -1.01 0.00; Al -1.74 -1.01 0.00; Al 0.00 2.01 0.00; Al -1.99 1.15 -1.88; Al 1.99 1.15 -1.88; Al 0.00 -2.30 -1.88; Al 0.00 0.00 -3.35; Ni 0.00 2.37 -2.43; Ni -2.05 -1.18 -2.43; Ni 2.05 -1.18 -2.43; Ni 2.01 -1.16 2.53; Ni -2.01 -1.16 2.53; Ni 0.00 2.32 2.53"}}}, "notes_on_the_results": {"doubts": ["In the lowest interstitial at least one of the host's atoms has left its own site, which may take a high barrier. The values assume that such an atom stays near, though it may go off altogether and leave the guest with a vacancy. By the quicker settings, the guest in the undisturbed crystal lies about 0.1 eV higher, and would have a higher solution energy, a stronger binding to vacancies and perhaps a lower barrier, by up to that much."]}, "run_times": ["a perfect crystal, relaxed in r²SCAN in VASP, 4 runs (1 to 5 atoms): 50 to 690 s each on 32 vCPUs (AMD EPYC).", "a perfect crystal, relaxed in PBEsol in VASP, 3 runs (1 to 5 atoms): 27 to 239 s each on 32 vCPUs (AMD EPYC, Intel Xeon).", "a perfect crystal, relaxed in RPBE in VASP, 3 runs (1 to 5 atoms): 27 to 380 s each on 32 vCPUs (AMD EPYC).", "a perfect crystal, relaxed in r²SCAN+rVV10 in VASP, 3 runs (1 to 5 atoms): 52 to 560 s each on 32 vCPUs (AMD EPYC, Intel Xeon).", "a reference gas, relaxed in r²SCAN in VASP, with its vibrations, 3 runs (2 to 4 atoms): 197 to 542 s each on 16 vCPUs (AMD EPYC).", "a reference gas, relaxed in PBEsol in VASP, with its vibrations, 3 runs (2 to 4 atoms): 131 to 211 s each on 16 vCPUs (AMD EPYC).", "a reference gas, relaxed in RPBE in VASP, with its vibrations, 3 runs (2 to 4 atoms): 90 to 210 s each on 16 vCPUs (AMD EPYC).", "a reference gas, relaxed in r²SCAN+rVV10 in VASP, with its vibrations, 3 runs (2 to 4 atoms): 550 to 1,448 s each on 16 vCPUs (AMD EPYC).", "single points in r²SCAN and r²SCAN+rVV10 in VASP, with Bader charges by critic2, and r²SCAN's levels on the fine mesh, 12 runs (89 to 91 atoms): 1,713 to 3,990 s each on 32 vCPUs (AMD EPYC, Intel Xeon).", "a PBEsol single point in VASP, on the coarse mesh, 12 runs (89 to 91 atoms): 398 to 550 s each on 16 vCPUs (AMD EPYC, Intel Xeon).", "a RPBE single point in VASP, on the coarse mesh, 12 runs (89 to 91 atoms): 296 to 1,059 s each on 16 vCPUs (AMD EPYC, Intel Xeon).", "a search for forms and paths with the learned potential PET-MAD-S 1.6, which only proposes structures (91 atoms): 1,097 s on 8 vCPUs (AMD EPYC).", "a search for forms and paths with the learned potential PET-OMat-S 1.0, which only proposes structures (91 atoms): 953 s on 8 vCPUs (AMD EPYC).", "the choice of the next runs, with any further paths from the learned potential PET-MAD-S 1.6, 11 runs: 2 to 755 s each on 4 vCPUs (AMD EPYC, Intel Xeon).", "a r²SCAN single point in VASP, to screen a proposed structure, 91 runs (89 to 91 atoms): 313 to 1,658 s each on 16 vCPUs (AMD EPYC, Intel Xeon).", "a r²SCAN relaxation in VASP, with the guest's force constants, 15 runs (90 to 91 atoms): 1,209 to 3,356 s each on 32 vCPUs (AMD EPYC, Intel Xeon).", "a r²SCAN search for a saddle in VASP, with the guest's force constants and a descent to its ends, 7 runs (91 atoms): 1,178 to 10,285 s each on 32 vCPUs (AMD EPYC, Intel Xeon).", "PBEsol single points in VASP, with and without spin, 4 runs (90 to 91 atoms): 893 to 1,225 s each on 16 vCPUs (Intel Xeon).", "a search for single sites' forms with the learned potential PET-MAD-S 1.6, which only proposes structures, 2 runs (89 atoms): 272 to 618 s each on 4 vCPUs (AMD EPYC).", "a search for single sites' forms with the learned potential PET-OMat-S 1.0, which only proposes structures, 2 runs (89 atoms): 242 to 351 s each on 4 vCPUs (AMD EPYC).", "a r²SCAN relaxation in VASP, 5 runs (89 atoms): 475 to 718 s each on 32 vCPUs (AMD EPYC, Intel Xeon).", "a search for the guest's forms at a vacancy with the learned potential PET-MAD-S 1.6, which only proposes structures, 4 runs (90 atoms): 261 to 485 s each on 8 vCPUs (AMD EPYC).", "a search for the guest's forms at a vacancy with the learned potential PET-OMat-S 1.0, which only proposes structures, 2 runs (90 atoms): 155 to 226 s each on 8 vCPUs (AMD EPYC, Intel Xeon)."]}